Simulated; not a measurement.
{"material": "P4₂/mnm CoF₂(100) on Pm-3m SrTiO₃(110)", "family": "junctions of semiconductors and insulators", "design": {"substrate": "SrTiO3", "film": "CoF2", "fit": 1}, "method": "One abrupt interface between two stoichiometric slabs in vacuum, at 0 K, with the film strained to the substrate. Indices are on the axes of each space group's standard setting. Each crystal was relaxed beforehand in r²SCAN+rVV10 in VASP. The learned potential PET-MAD ranked its faces and endings, and with D3 chose the arrangement, and but for magnetic metals and some other magnets set the film's thinning and inner displacements and each slab's far face, which DFT holds as they are. r²SCAN+rVV10 in our DFT code (PAW, 480 eV, dipole correction) relaxed up to 6 Å on each side of the interface, and the same atoms of each slab alone, for up to three pairs of endings. The values are those of the pair with the highest work of separation less the cost of its two cuts, which is the potential's less what the bare slabs gain in DFT. Band edges are those of the unstrained bulk crystals in HSE06, plus any spin–orbit shift from r²SCAN in VASP, lined up by the atoms' potentials in each slab's middle, and followed to the interface along any field there.", "check_against_measurements": {"summary": "The valence offsets were compared with published measurements on 103 pairs, whatever face was measured, and the conduction offsets on 40, many of them derived from measured gaps. They were 0.91 and 0.93 eV off (root mean square). Half of the valence offsets were within 0.38 eV, but 19 missed by over 1 eV, and the worst by 3.9 eV. Sorted afterwards, those with a face that is said to be made neutral by a partly filled plane, or with a warning of a field, did no better than predicting no change, and those with a gap of over 6 eV were about 1.2 eV off. The work and the dipole are unchecked. About a fifth of the library was added after this comparison: most of its magnets, ordered alloys and semimetals, every crystal of over 24 atoms, and those with Pr, Nd or a noble gas.", "properties": {"valence offset": {"bar": "missed, with a mean error in a change of 0.92 eV, against a bar of 0.35 and 1.76 for predicting no change", "least_change_taken_as_resolved": "0.95 eV"}, "conduction offset": {"bar": "missed, with a mean error in a change of 0.70 eV, against a bar of 0.35 and 1.42 for predicting no change", "least_change_taken_as_resolved": "0.95 eV"}}}, "warnings": ["HSE06 can miss a magnet's gap by over 1 eV. It makes those of iron(III)'s and chromium(III)'s oxides too wide, and those of manganese(II)'s compounds too narrow.", "Nothing tests how far the two crystals would react in time, or whether this interface could be grown. Other faces, endings or oxygen contents can give very different values."], "caution": "Some of these results are doubtful; see the notes after them.", "substrate": {"formula": "SrTiO3", "space_group": "Pm-3m", "lattice_lengths_A": [3.902, 3.902, 3.902], "face": "(110)", "cells_in_the_ending": 1, "outer_planes_before_relaxing": "O, SrTiO at 1.4 Å, O₂ at 2.8 Å (the cut goes through a plane of O₂, and leaves it partly filled, with O)", "on_the_relaxed_bare_face": "each element's outermost atom lies at a depth of 0.0 Å for O, 1.0 Å for Ti and 1.0 Å for Sr", "hse06_gap_eV": 3.34, "r2scan_rvv10_gap_without_spin_orbit_coupling_eV": 2.27, "spin_orbit_coupling_included": true, "bare_ionisation_energy_eV": 7.16, "bare_electron_affinity_eV": 3.83}, "film": {"formula": "CoF2", "space_group": "P4_2/mnm", "lattice_lengths_A": [4.632, 4.632, 3.179], "face": "(100)", "cells_in_the_ending": 1, "outer_planes_before_relaxing": "F, Co at 0.9 Å, F at 1.8 Å, F at 2.3 Å", "on_the_relaxed_bare_face": "each element's outermost atom lies at a depth of 0.0 Å for F and 0.9 Å for Co", "space_group_note": "The group is that without the spins. The cell was relaxed in a magnetic order of lower symmetry.", "note": "The lattice lengths are the unstrained crystal's, and the bare levels the strained film's.", "hse06_gap_eV": 4.97, "r2scan_rvv10_gap_without_spin_orbit_coupling_eV": 1.71, "spin_orbit_coupling_included": false, "bare_ionisation_energy_eV": 8.0, "bare_electron_affinity_eV": 3.04}, "fit": "3 cells of CoF₂(100) on 2 of SrTiO₃(110), with [01-1] along [1-10], in 43.1 Å² and 142 atoms; the film is strained by +0.2% and −2.7% in the plane and +2.0% along its normal", "values": {"valence_offset_eV": 0.33, "conduction_offset_eV": 1.96, "work_of_separation_J_per_m2": 1.88, "shortest_distance_across_A": 1.94, "interface_dipole_eV": 1.17, "alignment": "staggered (type II), with the lower conduction edge in SrTiO₃ and the higher valence edge in CoF₂"}, "standard_errors": {}, "definitions": {"valence_offset_eV": "The film's valence edge less the substrate's.", "conduction_offset_eV": "The film's conduction edge less the substrate's.", "work_of_separation_J_per_m2": "The energy to part the interface into two relaxed slabs, with the film still strained.", "shortest_distance_across_A": "The shortest distance between an atom of the substrate and one of the film.", "interface_dipole_eV": "How far joining raises the film's levels against the substrate's, from where a common vacuum level puts them."}, "search": ["the learned potential PET-MAD, with D3's dispersion, relaxed 32 placings, and has a work of separation of 1.88 J/m² for this one", "SrTiO₃ ends, before relaxing and in one cell of its face, in O, SrTiO at 1.4 Å, O₂ at 2.8 Å (the cut goes through a plane of O₂, and leaves it partly filled, with O)", "CoF₂ ends, before relaxing and in one cell of its face, in F, Co at 0.9 Å, F at 1.8 Å, F at 2.3 Å", "the potential has no spin, and was given Zn in place of Co"], "other_endings": [], "bonding": "shortest distance across 1.94 Å (Co–O, the film's atom first); contacts within 1.17 times their covalent radii and 0.7 Å of both atoms' shortest: Co–O 7.0 per nm² at 1.94–2.06 Å, F–Ti 4.6 per nm² at 2.11–2.13 Å, F–Sr 9.3 per nm² at 2.33–2.68 Å", "magnetism": ["bulk CoF₂ is antiferromagnetic, with 2.7 µB on Co, which came lowest from 7 collinear starts in VASP's r²SCAN before it was relaxed; longer and non-collinear orders weren't tried, and the real crystal's may differ", "in our DFT code's spheres, which differ from VASP's, its magnetic atoms nearest the interface have 2.5 to 2.6 µB on Co, against 2.5 µB on Co at the bare face; inside the slab they have 2.6 µB on Co", "CoF₂'s cells are counted as magnetic ones, and its slab's moments needn't cancel", "with spins started as in the bulk, the joined cell has 0.0 µB, and its parts 0.0"], "moments_of_the_structures_atoms_bohr_magnetons": [-0.0, 0.0, 0.0, -0.0, 0.0, -0.0, 0.0, -0.0, 0.0, 0.0, 0.0, 0.0, -0.0, 0.0, -0.0, 0.0, 0.0, -0.0, 0.0, 0.0, -0.0, -0.0, -0.0, 0.0, -0.0, 0.0, 0.0, -0.0, 0.0, 0.0, 0.0, -0.0, 0.01, 0.01, 0.1, -0.0, -0.0, -0.0, -0.0, -0.0, -0.0, -0.0, -0.0, 0.0, 0.0, 0.0, -0.0, -0.0, 0.0, -0.0, 0.0, -0.0, -0.0, 0.0, 0.0, 0.0, -0.0, -0.0, 0.0, 0.0, 0.0, 0.0, 0.0, 0.0, 0.0, 0.0, 0.0, 0.01, 0.01, 0.05, -0.09, -2.53, -0.01, 0.02, 2.58, 0.02, -0.02, -2.58, -0.02, 0.02, 2.58, 0.02, -0.02, -2.58, -0.02, 0.02, 2.58, 0.02, -0.02, -2.59, -0.03, 0.03, 2.56, 0.03, -0.09, -2.53, -0.01, 0.02, 2.58, 0.02, -0.02, -2.58, -0.02, 0.02, 2.58, 0.02, -0.02, -2.58, -0.02, 0.02, 2.58, 0.02, -0.02, -2.56, -0.01, 0.02, 2.56, 0.04, -0.09, -2.53, -0.01, 0.02, 2.58, 0.02, -0.02, -2.58, -0.02, 0.02, 2.58, 0.02, -0.02, -2.58, -0.02, 0.02, 2.58, 0.02, -0.02, -2.58, -0.03, 0.03, 2.51, 0.08], "structure": {"cell_A": [[0.0, 5.518, 0.0], [-7.804, 0.0, 0.0], [0.0, 0.0, 51.2]], "symbols": "O Sr Ti O O O Sr Ti O O O Sr Ti O O O Sr Ti O O O Sr Ti O O O Sr Ti O O O Sr Ti O O O Sr Ti O O O Sr Ti O O O Sr Ti O O O Sr Ti O O O Sr Ti O O O Sr Ti O O O Sr Ti O O F Co F F Co F F Co F F Co F F Co F F Co F F Co F F Co F F Co F F Co F F Co F F Co F F Co F F Co F F Co F F Co F F Co F F Co F F Co F F Co F F Co F F Co F F Co F F Co F", "substrate_atoms": 70, "positions_from_the_learned_potential_A": [[-1.95, 4.44, 6.6], [-3.9, 0.07, 7.69], [-1.95, 3.03, 7.63], [-3.9, 2.6, 7.51], [-1.95, 1.2, 8.92], [-1.95, 3.96, 9.18], [-3.9, 2.79, 10.46], [-1.95, 0.07, 10.41], [-3.9, 5.5, 10.42], [-1.95, 4.14, 11.8], [-1.95, 1.38, 11.8], [-3.9, 0.0, 13.18], [-1.95, 2.76, 13.18], [-3.9, 2.76, 13.18], [-1.95, 1.38, 14.56], [-1.95, 4.14, 14.56], [-3.9, 2.76, 15.94], [-1.95, 0.0, 15.94], [-3.9, 0.0, 15.94], [-1.95, 4.14, 17.32], [-1.95, 1.38, 17.32], [-3.9, 0.0, 18.7], [-1.95, 2.76, 18.7], [-3.9, 2.76, 18.7], [-1.97, 1.28, 20.0], [-1.97, 4.04, 20.15], [-3.95, 2.78, 21.42], [-1.96, 0.06, 21.44], [-3.88, 5.49, 21.51], [-1.86, 4.26, 23.01], [-1.83, 1.45, 22.72], [-3.97, 0.02, 24.14], [-2.03, 2.82, 24.18], [-3.88, 2.71, 23.94], [-2.23, 3.56, 25.88], [-5.85, 4.44, 6.6], [-7.8, 0.07, 7.69], [-5.85, 3.03, 7.63], [-7.8, 2.6, 7.51], [-5.85, 1.2, 8.92], [-5.85, 3.96, 9.18], [-7.8, 2.79, 10.46], [-5.85, 0.07, 10.41], [-7.8, 5.5, 10.42], [-5.85, 4.14, 11.8], [-5.85, 1.38, 11.8], [0.0, 0.0, 13.18], [-5.85, 2.76, 13.18], [0.0, 2.76, 13.18], [-5.85, 1.38, 14.56], [-5.85, 4.14, 14.56], [0.0, 2.76, 15.94], [-5.85, 0.0, 15.94], [0.0, 0.0, 15.94], [-5.85, 4.14, 17.32], [-5.85, 1.38, 17.32], [0.0, 0.0, 18.7], [-5.85, 2.76, 18.7], [0.0, 2.76, 18.7], [-5.83, 1.38, 20.08], [-5.82, 4.14, 20.03], [-7.79, 2.8, 21.47], [-5.9, 0.03, 21.48], [-0.0, 5.47, 21.35], [-5.92, 4.05, 22.75], [-5.93, 1.27, 22.87], [-0.01, 0.11, 24.16], [-5.89, 2.94, 24.3], [-7.77, 2.74, 24.35], [-5.67, 4.3, 25.41], [-2.33, 0.61, 44.6], [-3.28, 4.72, 43.66], [-1.36, 4.76, 42.8], [-3.99, 0.2, 42.1], [-0.65, 3.76, 41.24], [-2.49, 3.6, 40.36], [-2.49, 0.84, 39.75], [-3.26, 4.68, 38.86], [-1.44, 4.86, 37.95], [-4.04, 0.27, 37.41], [-0.66, 3.76, 36.5], [-2.47, 3.58, 35.59], [-2.47, 0.82, 35.05], [-3.26, 4.68, 34.14], [-1.44, 4.86, 33.23], [-4.04, 0.27, 32.69], [-0.66, 3.76, 31.78], [-2.51, 3.61, 30.85], [-2.53, 0.89, 30.24], [-3.3, 4.75, 29.39], [-1.48, 4.85, 28.6], [-3.95, 0.4, 27.61], [-3.08, 2.09, 26.96], [-2.16, 1.04, 25.32], [-4.93, 4.29, 44.6], [-5.88, 2.88, 43.66], [-3.96, 2.92, 42.8], [-6.59, 3.88, 42.1], [-3.25, 1.92, 41.24], [-5.09, 1.76, 40.36], [-5.1, 4.52, 39.75], [-5.86, 2.84, 38.86], [-4.04, 3.02, 37.95], [-6.64, 3.94, 37.41], [-3.26, 1.92, 36.5], [-5.07, 1.74, 35.59], [-5.08, 4.5, 35.05], [-5.86, 2.84, 34.14], [-4.04, 3.02, 33.23], [-6.64, 3.94, 32.69], [-3.26, 1.92, 31.78], [-5.07, 1.75, 30.86], [-5.11, 4.55, 30.2], [-5.85, 2.79, 29.4], [-4.08, 3.15, 28.32], [-6.73, 3.75, 27.91], [-5.86, 5.41, 27.04], [-5.48, 1.49, 25.65], [-7.53, 2.45, 44.6], [-0.68, 1.04, 43.66], [-6.56, 1.08, 42.8], [-1.39, 2.04, 42.1], [-5.85, 0.08, 41.24], [-7.7, 5.44, 40.36], [-7.7, 2.68, 39.75], [-0.66, 1.0, 38.86], [-6.64, 1.19, 37.95], [-1.44, 2.11, 37.41], [-5.86, 0.08, 36.5], [-7.68, 5.41, 35.59], [-7.68, 2.66, 35.05], [-0.66, 1.0, 34.14], [-6.64, 1.19, 33.23], [-1.44, 2.11, 32.69], [-5.86, 0.08, 31.78], [-7.68, 5.42, 30.87], [-7.67, 2.65, 30.31], [-0.61, 0.99, 29.41], [-6.5, 1.05, 28.56], [-1.37, 2.12, 27.98], [-0.74, 3.84, 27.07], [-0.0, 0.07, 26.5]], "relaxed_positions_A": [[-1.95, 4.44, 6.6], [-3.9, 0.07, 7.69], [-1.95, 3.03, 7.63], [-3.9, 2.6, 7.51], [-1.95, 1.2, 8.92], [-1.95, 3.96, 9.18], [-3.9, 2.79, 10.46], [-1.95, 0.07, 10.41], [-3.9, 5.5, 10.42], [-1.95, 4.14, 11.8], [-1.95, 1.38, 11.8], [-3.9, 0.0, 13.18], [-1.95, 2.76, 13.18], [-3.9, 2.76, 13.18], [-1.95, 1.38, 14.56], [-1.95, 4.14, 14.56], [-3.9, 2.76, 15.94], [-1.95, 0.0, 15.94], [-3.9, 0.0, 15.94], [-1.95, 4.14, 17.32], [-1.95, 1.38, 17.32], [-3.9, 0.0, 18.7], [-1.95, 2.76, 18.7], [-3.9, 2.76, 18.7], [-1.98, 1.3, 20.02], [-1.96, 4.05, 20.15], [-3.95, 2.77, 21.41], [-1.95, 0.05, 21.44], [-3.88, 5.48, 21.53], [-1.82, 4.24, 22.99], [-1.83, 1.44, 22.75], [-3.93, -0.01, 24.14], [-2.02, 2.82, 24.17], [-3.88, 2.75, 23.92], [-2.27, 3.6, 25.85], [-5.85, 4.44, 6.6], [-7.8, 0.07, 7.69], [-5.85, 3.03, 7.63], [-7.8, 2.6, 7.51], [-5.85, 1.2, 8.92], [-5.85, 3.96, 9.18], [-7.8, 2.79, 10.46], [-5.85, 0.07, 10.41], [-7.8, 5.5, 10.42], [-5.85, 4.14, 11.8], [-5.85, 1.38, 11.8], [0.0, 0.0, 13.18], [-5.85, 2.76, 13.18], [0.0, 2.76, 13.18], [-5.85, 1.38, 14.56], [-5.85, 4.14, 14.56], [0.0, 2.76, 15.94], [-5.85, 0.0, 15.94], [0.0, 0.0, 15.94], [-5.85, 4.14, 17.32], [-5.85, 1.38, 17.32], [0.0, 0.0, 18.7], [-5.85, 2.76, 18.7], [0.0, 2.76, 18.7], [-5.82, 1.4, 20.12], [-5.82, 4.15, 20.04], [-7.79, 2.78, 21.45], [-5.89, 0.03, 21.48], [0.0, 5.5, 21.36], [-5.95, 4.01, 22.74], [-5.92, 1.23, 22.94], [-0.02, 0.09, 24.16], [-5.87, 2.93, 24.29], [-7.76, 2.7, 24.42], [-5.68, 4.35, 25.38], [-2.33, 0.61, 44.55], [-3.28, 4.72, 43.61], [-1.36, 4.76, 42.75], [-3.99, 0.2, 42.05], [-0.65, 3.76, 41.2], [-2.49, 3.6, 40.31], [-2.49, 0.84, 39.7], [-3.26, 4.68, 38.81], [-1.44, 4.86, 37.9], [-4.04, 0.27, 37.36], [-0.65, 3.76, 36.45], [-2.47, 3.58, 35.54], [-2.47, 0.82, 35.0], [-3.26, 4.68, 34.09], [-1.44, 4.86, 33.18], [-4.04, 0.27, 32.64], [-0.65, 3.76, 31.73], [-2.51, 3.61, 30.82], [-2.51, 0.87, 30.23], [-3.29, 4.74, 29.33], [-1.44, 4.82, 28.58], [-3.96, 0.32, 27.69], [-3.21, 2.08, 26.86], [-2.2, 1.07, 25.36], [-4.93, 4.29, 44.55], [-5.88, 2.88, 43.61], [-3.96, 2.92, 42.75], [-6.59, 3.88, 42.05], [-3.25, 1.92, 41.2], [-5.09, 1.76, 40.31], [-5.09, 4.52, 39.7], [-5.86, 2.84, 38.81], [-4.04, 3.03, 37.9], [-6.64, 3.95, 37.36], [-3.26, 1.92, 36.45], [-5.07, 1.74, 35.54], [-5.07, 4.5, 35.0], [-5.86, 2.84, 34.09], [-4.04, 3.03, 33.18], [-6.64, 3.95, 32.64], [-3.26, 1.92, 31.73], [-5.07, 1.75, 30.84], [-5.1, 4.53, 30.21], [-5.85, 2.8, 29.37], [-4.07, 3.08, 28.34], [-6.73, 3.8, 27.93], [-5.88, 5.44, 27.0], [-5.25, 1.58, 25.79], [-7.53, 2.45, 44.55], [-0.68, 1.04, 43.61], [-6.56, 1.08, 42.75], [-1.39, 2.04, 42.05], [-5.85, 0.08, 41.2], [-7.69, 5.44, 40.31], [-7.7, 2.68, 39.7], [-0.65, 1.0, 38.81], [-6.64, 1.19, 37.9], [-1.44, 2.11, 37.36], [-5.86, 0.08, 36.45], [-7.67, 5.42, 35.54], [-7.68, 2.66, 35.0], [-0.65, 1.0, 34.09], [-6.64, 1.19, 33.18], [-1.44, 2.11, 32.64], [-5.86, 0.08, 31.73], [-7.68, 5.42, 30.84], [-7.67, 2.63, 30.28], [-0.63, 0.98, 29.36], [-6.52, 1.08, 28.53], [-1.43, 2.07, 27.91], [-0.75, 3.75, 27.05], [-0.03, 0.03, 26.49]], "largest_force_eV_per_A": 0.078}, "notes_on_the_results": {"warnings": ["SrTiO₃'s bare levels, and so the dipole, are those of its partly filled plane, and may be far from a real surface's. So may the line-up, where the crystals hardly bond.", "CoF₂'s d shells can be filled in several ways of nearly equal energy, and no lower one was sought, in the bulk or in a slab. Its gap and the work are less sure for that.", "The joined cell has rearranged, moving an atom of F in CoF₂ by 2.6 Å, and another search could end elsewhere.", "The crystals have begun to react or mix, and the values include that. These atoms have lost at least half of their shortest bonds to their own crystal, and are bonded to the other: 1 F of CoF₂ (from Co to Ti)."]}, "run_times": ["structure search with the learned potential PET-MAD and D3 (142 atoms): 466 s on 16 vCPUs (AMD EPYC).", "r²SCAN+rVV10 potentials and edges of a bulk crystal in our DFT code, 2 runs (5 to 6 atoms): 4 to 6 s each on 16 vCPUs (AMD EPYC).", "HSE06 band edges of a bulk crystal in our DFT code, 2 runs (5 to 6 atoms): 5 to 8 s each on 16 vCPUs (AMD EPYC, Intel Xeon).", "r²SCAN+rVV10 relaxation of a slab in our DFT code, 3 runs (70 to 142 atoms): 36 to 2,916 s each on 16 vCPUs (AMD EPYC, Intel Xeon).", "r²SCAN+rVV10 single point of a slab in our DFT code (142 atoms): 357 s on 60 vCPUs (Intel Xeon).", "r²SCAN+rVV10 single point of a slab in our DFT code, 2 runs (70 to 72 atoms): 40 to 176 s each on 16 vCPUs (Intel Xeon)."]}